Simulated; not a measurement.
{"material": "Pm-3n Nb₃Te(100) on Pnma InSbS₃(001)", "family": "metals on semiconductors and insulators", "design": {"substrate": "InSbS3", "film": "Nb3Te", "fit": 1}, "method": "One abrupt interface between two stoichiometric slabs in vacuum, at 0 K, with the film strained to the substrate. Indices are on the axes of each space group's standard setting. Each crystal was relaxed beforehand in r²SCAN+rVV10 in VASP. The learned potential PET-MAD ranked its faces and endings, and with D3 chose the arrangement, and but for magnetic metals and some other magnets set the film's thinning and inner displacements and each slab's far face, which DFT holds as they are. r²SCAN+rVV10 in our DFT code (PAW, 480 eV, dipole correction) relaxed up to 6 Å on each side of the interface, and the same atoms of each slab alone, for up to three pairs of endings. The values are those of the pair with the highest work of separation less the cost of its two cuts, which is the potential's less what the bare slabs gain in DFT. Band edges are those of the unstrained bulk crystals in HSE06, plus any spin–orbit shift from r²SCAN in VASP, lined up by the atoms' potentials in each slab's middle, and followed to the interface along any field there.", "check_against_measurements": {"summary": "The barriers were compared with published measurements on 249 pairs, whatever face was measured and with a pair's two barriers related by its measured gap, and were 0.45 eV off for electrons and 0.53 for holes (root mean square), with the largest misses on wide gaps. Their differences between two substrates under one metal beat predicting none, though for electrons only narrowly without the gaps of over 5 eV, but those between two metals on one substrate didn't: they were 0.44 eV off against 0.38, though 70% of those measured at 0.2 eV or more had the right sign. The works were compared with those of 62 pairs, mostly from liquid drops on ceramics or glass and then raised by 28% (the median by which the solid metals' calculated surface energies exceed their liquids' measured surface tensions), and were 0.76 J/m² too high on average, most of all on nitrides, SiC and diamond, and their differences were worse than predicting none (1.04 against 0.54 J/m²). The dipole is unchecked. Where two metals' barriers were calculated to differ by 0.65 eV or more, the measured difference was typically a third of that, so a ranking of metals is the calculation's, and may not hold in real contacts. The 25 electron barriers that were calculated at 0.6 eV or less, with 1.5 eV or more for holes, were 0.5 eV too low on average. About a fifth of the library was added after this comparison: most of its magnets, ordered alloys and semimetals, every crystal of over 24 atoms, and those with Pr, Nd or a noble gas. Eleven electron barriers with those metals, seven of them Cr's, were then 0.77 eV off, or 0.43 without Cr on BN, which was 2.2 eV too low. Three more were stopped unfinished.", "properties": {"electron barrier": {"bar": "missed, with an error in a change of substrate of 0.63 eV, against a bar of 0.40 and 1.31 for predicting no change", "least_change_taken_as_resolved": "0.65 eV"}, "hole barrier": {"bar": "missed, with an error in a change of substrate of 0.80 eV, against a bar of 0.40 and 1.71 for predicting no change", "least_change_taken_as_resolved": "0.8 eV"}}, "failed": {"a barrier's change between two metals on one substrate": "an error of 0.44 eV, against a bar of 0.40 and 0.38 for predicting no change", "work of separation": "an error in a change of 1.04 J/m², against a bar of 0.45 and 0.54 for predicting no change"}}, "known_limit": "Against measurements of liquid metals on crystals with a gap, this method's works of separation did worse than predicting no change. They are those of ideal, clean faces, and can be many times the measured ones, above all on diamond, SiC and nitrides.", "warnings": ["Nothing tests how far the two crystals would react in time, or whether this interface could be grown. Other faces, endings or oxygen contents can give very different values."], "caution": "Some of these results are doubtful; see the notes after them.", "substrate": {"formula": "InSbS3", "space_group": "Pnma", "lattice_lengths_A": [9.315, 3.827, 13.332], "face": "(001)", "cells_in_the_ending": 1, "outer_planes_before_relaxing": "S, Sb at 0.8 Å, S at 1.2 Å, In at 2.2 Å", "on_the_relaxed_bare_face": "each element's outermost atom lies at a depth of 0.0 Å for S, 0.9 Å for Sb and 2.0 Å for In", "hse06_gap_eV": 2.15, "r2scan_rvv10_gap_without_spin_orbit_coupling_eV": 1.7, "spin_orbit_coupling_included": true, "bare_ionisation_energy_eV": 6.54, "bare_electron_affinity_eV": 4.39}, "film": {"formula": "Nb3Te", "space_group": "Pm-3n", "lattice_lengths_A": [5.254, 5.254, 5.254], "face": "(100)", "cells_in_the_ending": 1, "outer_planes_before_relaxing": "Nb, Nb₂Te at 1.3 Å, Nb at 2.6 Å", "on_the_relaxed_bare_face": "each element's outermost atom lies at a depth of 0.0 Å for Nb and 1.0 Å for Te", "note": "The lattice lengths are the unstrained crystal's, and the bare levels the strained film's.", "bare_work_function_eV": 3.72}, "fit": "5 cells of Nb₃Te(100) on 4 of InSbS₃(001), with [011] along [010], in 142.6 Å² and 220 atoms; the film is strained by +3.0% and +0.3% in the plane and −0.6% along its normal", "values": {"electron_barrier_eV": 0.26, "hole_barrier_eV": 1.89, "work_of_separation_J_per_m2": 2.53, "shortest_distance_across_A": 2.38, "interface_dipole_eV": -0.93}, "standard_errors": {}, "definitions": {"electron_barrier_eV": "The substrate's conduction edge less the Fermi level.", "hole_barrier_eV": "The Fermi level less the substrate's valence edge.", "work_of_separation_J_per_m2": "The energy to part the interface into two relaxed slabs, with the film still strained.", "shortest_distance_across_A": "The shortest distance between an atom of the substrate and one of the film.", "interface_dipole_eV": "How far joining raises the film's levels against the substrate's, from where a common vacuum level puts them."}, "search": ["the learned potential PET-MAD, with D3's dispersion, relaxed 32 placings of 2 pairs of endings, and has a work of separation of 2.73 J/m² for this one", "InSbS₃ ends, before relaxing and in one cell of its face, in S, Sb at 0.8 Å, S at 1.2 Å, In at 2.2 Å", "Nb₃Te ends, before relaxing and in one cell of its face, in Nb, Nb₂Te at 1.3 Å, Nb at 2.6 Å"], "other_endings": ["in the same DFT with Nb₃Te ending in Nb₂Te, Nb at 1.3 Å, Nb₂Te at 2.6 Å, which ranks 1.15 J/m² behind: electron barrier 0.46 eV, hole barrier 1.69 eV, dipole −0.98 eV and work of separation 1.39 J/m², with a bare work function of 3.87 eV for Nb₃Te and Nb–S nearest across (its joined cell's furthest atom, of Sb, moved 1.85 Å; less sure, for a rearranged joined cell and the start of a reaction or of mixing)"], "bonding": "shortest distance across 2.38 Å (Nb–S, the film's atom first); contacts within 1.17 times their covalent radii and 0.7 Å of both atoms' shortest: Nb–S 17.5 per nm² at 2.38–2.88 Å, Nb–Sb 9.1 per nm² at 2.70–3.08 Å, Nb–In 1.4 per nm² at 2.92–2.94 Å, Te–Sb 1.4 per nm² at 2.95–3.15 Å", "structure": {"cell_A": [[-7.654, 0.0, 0.0], [-3.827, -18.63, 0.0], [0.0, 0.0, 44.8]], "symbols": "S Sb S In S S In S Sb S S Sb S In S S In S Sb S S Sb S In S S In S Sb S S Sb S In S S In S Sb S S Sb S In S S In S Sb S S Sb S In S S In S Sb S S Sb S In S S In S Sb S S Sb S In S S In S Sb S S Sb S In S S In S Sb S S Sb S In S S In S Sb S S Sb S In S S In S Sb S S Sb S In S S In S Sb S Nb Nb Te Nb Nb Nb Te Nb Nb Nb Te Nb Nb Nb Te Nb Nb Nb Te Nb Nb Nb Te Nb Nb Nb Te Nb Nb Nb Te Nb Nb Nb Te Nb Nb Nb Te Nb Nb Nb Te Nb Nb Nb Te Nb Nb Nb Te Nb Nb Nb Te Nb Nb Nb Te Nb Nb Nb Te Nb Nb Nb Te Nb Nb Nb Te Nb Nb Nb Te Nb Nb Nb Te Nb Nb Nb Te Nb Nb Nb Te Nb Nb Nb Te Nb Nb Nb Te Nb Nb Nb Te Nb", "substrate_atoms": 120, "positions_from_the_learned_potential_A": [[-4.78, -1.67, 6.52], [-6.69, -0.2, 7.45], [-6.7, -4.79, 7.65], [-4.78, -3.35, 8.53], [-4.78, -7.86, 9.09], [-6.69, -1.54, 9.51], [-6.69, -6.02, 9.87], [-4.78, -4.6, 10.81], [-4.78, -9.09, 11.27], [-6.7, -7.54, 12.01], [-6.7, -2.89, 13.17], [-4.78, -4.42, 13.95], [-4.78, -9.28, 14.37], [-6.7, -1.4, 15.32], [-6.7, -6.14, 15.7], [-4.78, -3.18, 16.15], [-4.78, -7.91, 16.53], [-6.7, -0.03, 17.48], [-6.7, -4.9, 17.9], [-4.78, -6.43, 18.68], [-4.78, -1.77, 19.84], [-6.66, -0.26, 20.78], [-6.71, -4.89, 21.2], [-4.81, -3.4, 21.97], [-4.96, -8.0, 22.42], [-6.74, -1.76, 22.79], [-6.83, -6.52, 23.3], [-4.26, -4.52, 24.37], [-5.59, -10.91, 25.4], [-5.76, -7.32, 26.46], [-0.96, -1.67, 6.52], [-2.86, -0.2, 7.45], [-2.87, -4.79, 7.65], [-0.95, -3.35, 8.53], [-8.61, -7.86, 9.09], [-2.87, -1.54, 9.51], [-2.87, -6.02, 9.87], [-0.95, -4.6, 10.81], [-8.61, -9.09, 11.27], [-2.87, -7.54, 12.01], [-2.87, -2.89, 13.17], [-0.96, -4.42, 13.95], [-8.61, -9.28, 14.37], [-2.87, -1.4, 15.32], [-2.87, -6.14, 15.7], [-0.96, -3.18, 16.15], [-8.61, -7.91, 16.53], [-2.87, -0.03, 17.48], [-2.87, -4.9, 17.9], [-8.61, -6.43, 18.68], [-0.96, -1.77, 19.84], [-2.86, -0.26, 20.43], [-2.85, -4.86, 21.21], [-0.94, -3.35, 21.79], [-8.69, -7.93, 22.35], [-2.83, -1.62, 22.68], [-3.05, -6.64, 23.11], [-0.91, -4.34, 25.6], [-8.94, -12.1, 25.37], [-2.54, -7.52, 25.55], [-4.78, -10.98, 6.52], [-6.69, -9.52, 7.45], [-6.7, -14.11, 7.65], [-4.78, -12.67, 8.53], [-4.78, -17.18, 9.09], [-6.69, -10.86, 9.51], [-6.69, -15.34, 9.87], [-4.78, -13.92, 10.81], [-4.78, -18.41, 11.27], [-6.7, -16.86, 12.01], [-6.7, -12.2, 13.17], [-4.78, -13.73, 13.95], [-4.78, -18.6, 14.37], [-6.7, -10.71, 15.32], [-6.7, -15.45, 15.7], [-4.78, -12.49, 16.15], [-4.78, -17.23, 16.53], [-6.7, -9.35, 17.48], [-6.7, -14.21, 17.9], [-4.78, -15.74, 18.68], [-4.78, -11.09, 19.84], [-6.69, -9.5, 20.51], [-6.74, -13.82, 21.16], [-4.76, -12.36, 22.03], [-4.81, -17.27, 22.33], [-6.7, -10.75, 22.82], [-6.8, -15.87, 22.48], [-4.39, -14.26, 25.2], [-1.55, -1.11, 24.78], [-6.49, -17.64, 25.62], [-8.61, -10.98, 6.52], [-2.86, -9.52, 7.45], [-10.52, -14.11, 7.65], [-8.61, -12.67, 8.53], [-8.61, -17.18, 9.09], [-2.87, -10.86, 9.51], [-10.52, -15.34, 9.87], [-8.61, -13.92, 10.81], [-8.61, -18.41, 11.27], [-10.52, -16.86, 12.01], [-2.87, -12.2, 13.17], [-8.61, -13.73, 13.95], [-8.61, -18.6, 14.37], [-2.87, -10.71, 15.32], [-10.52, -15.45, 15.7], [-8.61, -12.49, 16.15], [-8.61, -17.23, 16.53], [-2.87, -9.35, 17.48], [-10.52, -14.21, 17.9], [-8.61, -15.74, 18.68], [-8.61, -11.09, 19.84], [-2.86, -9.48, 20.61], [-10.53, -14.04, 21.68], [-8.68, -12.33, 22.23], [-8.69, -17.5, 22.69], [-2.96, -10.65, 22.85], [-10.74, -15.83, 23.5], [-7.84, -14.99, 24.57], [-5.1, -1.27, 25.38], [-11.05, -17.01, 26.52], [-5.51, -1.88, 37.9], [-7.52, -3.81, 37.89], [-0.79, -0.98, 38.28], [-10.35, -17.75, 36.94], [-7.47, -1.9, 35.55], [-1.74, -0.05, 35.55], [-4.61, -0.98, 35.42], [-10.35, -17.74, 34.26], [-5.57, -1.91, 32.92], [-7.47, -3.78, 32.92], [-0.78, -0.98, 32.92], [-10.34, -17.74, 31.56], [-7.47, -1.91, 30.4], [-1.74, -0.03, 30.33], [-4.59, -0.96, 30.34], [-10.27, -17.74, 28.8], [-5.61, -2.02, 27.91], [-7.59, -3.79, 27.86], [-0.73, -1.07, 27.83], [-8.92, -17.13, 25.35], [-1.68, -5.6, 37.9], [-3.69, -7.53, 37.89], [-4.61, -4.71, 38.28], [-2.7, -2.85, 36.94], [-3.65, -5.63, 35.55], [-5.57, -3.78, 35.55], [-8.44, -4.71, 35.42], [-2.69, -2.84, 34.26], [-1.75, -5.63, 32.92], [-3.64, -7.5, 32.92], [-4.61, -4.7, 32.92], [-2.7, -2.85, 31.6], [-3.63, -5.65, 30.36], [-5.61, -3.8, 30.37], [-8.47, -4.73, 30.33], [-2.72, -2.84, 28.94], [-1.72, -5.73, 27.63], [-3.63, -7.55, 27.8], [-4.52, -4.69, 27.89], [-3.03, -3.1, 26.1], [-9.34, -13.05, 37.9], [-3.69, -14.98, 37.89], [-4.61, -12.16, 38.28], [-2.7, -10.3, 36.94], [-3.65, -13.08, 35.55], [-5.57, -11.23, 35.55], [-8.44, -12.16, 35.42], [-2.69, -10.29, 34.26], [-9.4, -13.08, 32.92], [-3.64, -14.95, 32.92], [-4.61, -12.16, 32.92], [-2.7, -10.29, 31.62], [-3.63, -13.1, 30.4], [-5.57, -11.23, 30.36], [-8.41, -12.14, 30.34], [-2.7, -10.24, 28.98], [-9.43, -13.06, 27.88], [-3.83, -14.81, 27.56], [-4.5, -12.1, 27.91], [-2.88, -9.94, 26.29], [-5.51, -9.33, 37.9], [-7.52, -11.26, 37.89], [-8.44, -8.44, 38.28], [-6.52, -6.57, 36.94], [-7.47, -9.36, 35.55], [-1.74, -7.51, 35.55], [-4.61, -8.43, 35.42], [-6.52, -6.57, 34.26], [-5.57, -9.36, 32.92], [-7.47, -11.23, 32.92], [-8.43, -8.43, 32.92], [-6.53, -6.56, 31.57], [-7.45, -9.35, 30.37], [-1.75, -7.51, 30.34], [-4.63, -8.41, 30.35], [-6.56, -6.53, 28.77], [-5.56, -9.35, 27.82], [-7.46, -11.23, 27.73], [-8.42, -8.52, 27.84], [-6.24, -5.1, 25.75], [-5.51, -16.78, 37.9], [-3.69, -0.08, 37.89], [-8.44, -15.89, 38.28], [-6.52, -14.02, 36.94], [-7.47, -16.81, 35.55], [-9.4, -14.96, 35.55], [-4.61, -15.88, 35.42], [-6.52, -14.02, 34.26], [-5.57, -16.81, 32.92], [-3.64, -0.05, 32.92], [-8.43, -15.88, 32.92], [-6.51, -14.03, 31.59], [-7.45, -16.82, 30.31], [-9.4, -14.97, 30.31], [-4.58, -15.87, 30.29], [-6.46, -13.98, 28.88], [-5.53, -16.88, 27.77], [-3.6, -0.16, 27.69], [-8.31, -15.76, 27.77], [-6.52, -13.59, 26.15]], "relaxed_positions_A": [[-4.78, -1.67, 6.52], [-6.69, -0.2, 7.45], [-6.7, -4.79, 7.65], [-4.78, -3.35, 8.53], [-4.78, -7.86, 9.09], [-6.69, -1.54, 9.51], [-6.69, -6.02, 9.87], [-4.78, -4.6, 10.81], [-4.78, -9.09, 11.27], [-6.7, -7.54, 12.01], [-6.7, -2.89, 13.17], [-4.78, -4.42, 13.95], [-4.78, -9.28, 14.37], [-6.7, -1.4, 15.32], [-6.7, -6.14, 15.7], [-4.78, -3.18, 16.15], [-4.78, -7.91, 16.53], [-6.7, -0.03, 17.48], [-6.7, -4.9, 17.9], [-4.78, -6.43, 18.68], [-4.78, -1.77, 19.84], [-6.64, -0.27, 20.87], [-6.7, -4.94, 21.15], [-4.82, -3.45, 21.93], [-4.96, -8.04, 22.51], [-6.72, -1.84, 22.82], [-6.84, -6.52, 23.31], [-4.26, -4.51, 24.35], [-5.68, -10.91, 25.46], [-5.73, -7.34, 26.46], [-0.96, -1.67, 6.52], [-2.86, -0.2, 7.45], [-2.87, -4.79, 7.65], [-0.95, -3.35, 8.53], [-8.61, -7.86, 9.09], [-2.87, -1.54, 9.51], [-2.87, -6.02, 9.87], [-0.95, -4.6, 10.81], [-8.61, -9.09, 11.27], [-2.87, -7.54, 12.01], [-2.87, -2.89, 13.17], [-0.96, -4.42, 13.95], [-8.61, -9.28, 14.37], [-2.87, -1.4, 15.32], [-2.87, -6.14, 15.7], [-0.96, -3.18, 16.15], [-8.61, -7.91, 16.53], [-2.87, -0.03, 17.48], [-2.87, -4.9, 17.9], [-8.61, -6.43, 18.68], [-0.96, -1.77, 19.84], [-2.84, -0.3, 20.55], [-2.85, -4.9, 21.21], [-0.93, -3.39, 21.76], [-8.7, -7.96, 22.39], [-2.8, -1.68, 22.73], [-3.05, -6.65, 23.15], [-0.87, -4.37, 25.66], [-8.95, -12.1, 25.42], [-2.52, -7.54, 25.58], [-4.78, -10.98, 6.52], [-6.69, -9.52, 7.45], [-6.7, -14.11, 7.65], [-4.78, -12.67, 8.53], [-4.78, -17.18, 9.09], [-6.69, -10.86, 9.51], [-6.69, -15.34, 9.87], [-4.78, -13.92, 10.81], [-4.78, -18.41, 11.27], [-6.7, -16.86, 12.01], [-6.7, -12.2, 13.17], [-4.78, -13.73, 13.95], [-4.78, -18.6, 14.37], [-6.7, -10.71, 15.32], [-6.7, -15.45, 15.7], [-4.78, -12.49, 16.15], [-4.78, -17.23, 16.53], [-6.7, -9.35, 17.48], [-6.7, -14.21, 17.9], [-4.78, -15.74, 18.68], [-4.78, -11.09, 19.84], [-6.69, -9.52, 20.58], [-6.73, -13.89, 21.18], [-4.75, -12.4, 22.01], [-4.81, -17.28, 22.37], [-6.71, -10.8, 22.79], [-6.83, -15.92, 22.55], [-4.38, -14.15, 25.17], [-1.45, -1.05, 24.78], [-6.51, -17.62, 25.65], [-8.61, -10.98, 6.52], [-2.86, -9.52, 7.45], [-10.52, -14.11, 7.65], [-8.61, -12.67, 8.53], [-8.61, -17.18, 9.09], [-2.87, -10.86, 9.51], [-10.52, -15.34, 9.87], [-8.61, -13.92, 10.81], [-8.61, -18.41, 11.27], [-10.52, -16.86, 12.01], [-2.87, -12.2, 13.17], [-8.61, -13.73, 13.95], [-8.61, -18.6, 14.37], [-2.87, -10.71, 15.32], [-10.52, -15.45, 15.7], [-8.61, -12.49, 16.15], [-8.61, -17.23, 16.53], [-2.87, -9.35, 17.48], [-10.52, -14.21, 17.9], [-8.61, -15.74, 18.68], [-8.61, -11.09, 19.84], [-2.85, -9.49, 20.66], [-10.52, -14.09, 21.65], [-8.68, -12.39, 22.16], [-8.73, -17.55, 22.73], [-2.94, -10.72, 22.85], [-10.75, -15.8, 23.57], [-7.91, -14.98, 24.58], [-5.03, -1.32, 25.38], [-11.07, -16.96, 26.54], [-5.5, -1.87, 37.94], [-7.51, -3.8, 37.93], [-0.78, -0.98, 38.32], [-10.34, -17.75, 36.98], [-7.46, -1.9, 35.59], [-1.73, -0.05, 35.59], [-4.6, -0.98, 35.46], [-10.34, -17.74, 34.3], [-5.56, -1.9, 32.96], [-7.46, -3.77, 32.96], [-0.77, -0.97, 32.96], [-10.33, -17.74, 31.6], [-7.45, -1.88, 30.42], [-1.73, -0.03, 30.35], [-4.57, -0.97, 30.38], [-10.27, -17.72, 28.83], [-5.64, -1.95, 27.93], [-7.58, -3.77, 27.9], [-0.75, -1.05, 27.84], [-8.93, -17.18, 25.41], [-1.68, -5.6, 37.94], [-3.68, -7.53, 37.93], [-4.61, -4.71, 38.32], [-2.69, -2.84, 36.98], [-3.64, -5.63, 35.59], [-5.56, -3.78, 35.59], [-8.43, -4.7, 35.46], [-2.68, -2.84, 34.3], [-1.74, -5.63, 32.96], [-3.63, -7.5, 32.96], [-4.6, -4.7, 32.96], [-2.7, -2.86, 31.65], [-3.63, -5.63, 30.37], [-5.61, -3.8, 30.41], [-8.45, -4.72, 30.37], [-2.67, -2.82, 28.98], [-1.75, -5.71, 27.65], [-3.61, -7.57, 27.85], [-4.52, -4.61, 27.92], [-2.96, -3.12, 26.09], [-9.33, -13.05, 37.94], [-3.68, -14.98, 37.93], [-4.61, -12.16, 38.32], [-2.69, -10.29, 36.98], [-3.64, -13.08, 35.59], [-5.56, -11.23, 35.59], [-8.43, -12.15, 35.46], [-2.68, -10.29, 34.3], [-9.39, -13.08, 32.96], [-3.63, -14.95, 32.96], [-4.6, -12.15, 32.96], [-2.7, -10.28, 31.66], [-3.63, -13.08, 30.41], [-5.57, -11.22, 30.39], [-8.4, -12.14, 30.41], [-2.69, -10.23, 29.02], [-9.46, -13.03, 27.95], [-3.85, -14.78, 27.56], [-4.52, -12.07, 27.9], [-2.89, -9.93, 26.33], [-5.5, -9.32, 37.94], [-7.51, -11.25, 37.93], [-8.43, -8.43, 38.32], [-6.51, -6.57, 36.98], [-7.46, -9.35, 35.59], [-1.73, -7.5, 35.59], [-4.6, -8.43, 35.46], [-6.51, -6.56, 34.3], [-5.56, -9.35, 32.96], [-7.46, -11.22, 32.96], [-8.43, -8.43, 32.96], [-6.52, -6.52, 31.61], [-7.45, -9.34, 30.4], [-1.76, -7.5, 30.39], [-4.63, -8.39, 30.41], [-6.55, -6.53, 28.8], [-5.56, -9.34, 27.87], [-7.49, -11.2, 27.8], [-8.42, -8.47, 27.88], [-6.22, -5.11, 25.79], [-5.5, -16.77, 37.94], [-3.68, -0.08, 37.93], [-8.43, -15.88, 38.32], [-6.51, -14.02, 36.98], [-7.46, -16.8, 35.59], [-9.39, -14.95, 35.59], [-4.6, -15.88, 35.46], [-6.51, -14.02, 34.3], [-5.56, -16.81, 32.96], [-3.63, -0.05, 32.96], [-8.43, -15.88, 32.96], [-6.49, -14.03, 31.62], [-7.44, -16.8, 30.33], [-9.38, -14.96, 30.35], [-4.54, -15.86, 30.34], [-6.5, -13.95, 28.93], [-5.56, -16.82, 27.8], [-3.61, -0.13, 27.75], [-8.33, -15.73, 27.79], [-6.53, -13.64, 26.2]], "largest_force_eV_per_A": 0.048}, "notes_on_the_results": {"warnings": ["The joined cell has rearranged, moving an atom of Sb in InSbS₃ by 3.2 Å and an atom of Nb in Nb₃Te by 1.8 Å, and another search could end elsewhere.", "The crystals have begun to react or mix, and the values include that. These atoms have lost at least half of their shortest bonds to their own crystal, and are bonded to the other: 1 In of InSbS₃ (from S to Nb), 3 Sb of InSbS₃ (from S to Nb), 3 S of InSbS₃ (from Sb to Nb) and 2 S of InSbS₃ (from In to Nb)."]}, "run_times": ["structure search with the learned potential PET-MAD and D3 (220 atoms): 665 s on 16 vCPUs (AMD EPYC).", "r²SCAN+rVV10 potentials and edges of a bulk crystal in our DFT code (20 atoms): 7 s on 16 vCPUs (Intel Xeon).", "HSE06 band edges of a bulk crystal in our DFT code (20 atoms): 15 s on 16 vCPUs (AMD EPYC).", "r²SCAN+rVV10 relaxation of a slab in our DFT code, 5 runs (100 to 220 atoms): 172 to 946 s each on 16 vCPUs (Intel Xeon).", "r²SCAN+rVV10 single point of a slab in our DFT code, 2 runs (220 atoms): 184 to 259 s each on 60 vCPUs (Intel Xeon).", "r²SCAN+rVV10 single point of a slab in our DFT code, 3 runs (100 to 120 atoms): 134 to 149 s each on 16 vCPUs (Intel Xeon)."]}